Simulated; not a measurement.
{"formula": "SnSbBS4", "space_group": "P2_1", "property": "dielectric response", "method": {"name": "r²SCAN perturbation theory for the field, and r²SCAN+rVV10 finite displacements for the vibrations, at 0 K", "program": "dft", "known_error": "In our tests against measurements, in r²SCAN, electronic permittivities of main-group and closed-shell compounds were typically 4% too high (65 crystals), and static ones from 20 to 40 were 16% off (20, mostly measured at room temperature)."}, "notes": ["The indices and the reflectance, at normal incidence, hold well below the gap and above the vibrations, and the polarisability is by Clausius and Mossotti's relation. A single permittivity is a mean over directions, and the single index and the reflectance follow from the mean electronic permittivity. The principal indices are listed lowest first, and the birefringence is their spread.", "Tensors have x along a and y in the plane of a and b, and a Born tensor is that of the atom at its site's listed position, with a row for each direction of the field. An element's sites are numbered in the structure's order.", "The listed frequencies are harmonic, at Γ and transverse, with each degenerate set given once. Stability away from Γ wasn't calculated.", "The static permittivity is for a cell that keeps its shape, so it leaves out any part from a piezoelectric strain.", "The values leave out spin–orbit coupling.", "The remaining notes are on the crystal's structure and ground state.", "The gap in r²SCAN+rVV10 is typically 20 to 30% too narrow, by our tests."], "structure": {"cell": {"a": 5.976, "b": 6.22, "c": 9.264, "beta": 108.03}, "sites": [["Sn", "2a", 0.2311, 0, 0.4376], ["Sb", "2a", 0.1975, 0.9277, 0.8389], ["B", "2a", 0.3386, 0.4254, 0.8007], ["S", "2a", 0.0586, 0.4209, 0.8367], ["S", "2a", 0.0884, 0.411, 0.4205], ["S", "2a", 0.4872, 0.1786, 0.7814], ["S", "2a", 0.4945, 0.6712, 0.7931]], "relaxed_in": "r²SCAN+rVV10", "starting_structure": "a guess, made by putting other elements into another crystal's structure, and relaxing or resizing it with learned potentials"}, "values": {"static_permittivity": 23.6, "electronic_permittivity": 7.19, "ionic_permittivity": 16.4, "refractive_index": 2.68, "principal_refractive_indices": [2.453, 2.538, 3.016], "birefringence": 0.563, "reflectance_below_the_gap": 0.208, "electronic_polarisability_Å3_per_formula_unit": 26.3, "static_permittivity_tensor": [[9.96, 0, 0.03], [0, 50.2, 0], [0.03, 0, 10.6]], "electronic_permittivity_tensor": [[6.41, 0, 0.12], [0, 9.1, 0], [0.12, 0, 6.05]], "born_charges_e": [{"site": "Sn", "mean": 2.88, "tensor": [[2.93, -0.2, 0.01], [0.62, 2.98, 0.04], [-0.32, -0.05, 2.72]]}, {"site": "Sb", "mean": 3.37, "tensor": [[2.0, -0.27, 0.66], [-0.12, 5.15, 0.27], [0.51, 0.02, 2.97]]}, {"site": "B", "mean": 1.36, "tensor": [[1.57, 0.32, -0.02], [-0.18, 2.82, 0.2], [0.3, 0.32, -0.32]]}, {"site": "S1", "mean": -2.04, "tensor": [[-1.93, 0.15, -0.56], [0.43, -2.89, 0.34], [-0.58, 0.15, -1.31]]}, {"site": "S2", "mean": -2.16, "tensor": [[-1.86, 0.83, -0.3], [1.12, -2.47, -0.06], [0.18, 0.01, -2.16]]}, {"site": "S3", "mean": -1.66, "tensor": [[-1.12, -0.13, -0.01], [-0.43, -2.79, -0.02], [-0.01, -0.18, -1.07]]}, {"site": "S4", "mean": -1.74, "tensor": [[-1.59, 0.11, 0.24], [0.64, -2.79, -0.27], [-0.07, -0.16, -0.83]]}], "infrared_active_frequencies_cm-1": [39, 44, 54, 66, 71, 72, 73, 80, 87, 91, 99, 114, 122, 125, 131, 157, 162, 187, 207, 211, 214, 225, 235, 241, 250, 295, 295, 300, 303, 368, 371, 426, 428, 470, 470, 857, 863, 896, 906], "permittivity_that_each_adds": [0.08, 3.64, 1.75, 0.45, 0.4, 6.2, 0.16, 0.18, 0.0, 0.15, 0.4, 0.38, 0.07, 0.41, 0.0, 0.0, 0.11, 0.2, 0.1, 0.15, 0.22, 0.22, 0.11, 0.09, 0.19, 0.26, 0.21, 0.0, 0.05, 0.0, 0.03, 0.0, 0.01, 0.0, 0.0, 0.13, 0.0, 0.0, 0.05], "other_optical_frequencies_cm-1": [], "highest_polar_longitudinal_frequency_cm-1": 915}, "ground_state": {"method": "r²SCAN+rVV10", "program": "dft", "energy_above_hull_meV_per_atom": 0, "magnetic_order": "none"}, "notes_on_the_results": {"notes": ["Of the 16.4 that the ions add to the mean permittivity, 6.20 comes from the vibration at 72 cm⁻¹ (kinetic energy 62% S, 21% Sn and 16% Sb), 3.64 from that at 44 cm⁻¹ (39% Sn, 39% Sb and 21% S) and 1.75 from that at 54 cm⁻¹ (53% Sb, 25% S and 21% Sn). The polar vibrations' mean frequency, weighted by what each adds and taken over inverse squares, is 63 cm⁻¹.", "The lowest optical vibration's kinetic energy is 68% Sb and 21% S, and the highest one's 84% B and 16% S."]}, "run_times": {"this_property": ["r²SCAN+rVV10 finite-difference Γ-point phonons with their ground state (14 atoms, 60 k-points): 4.3 min on 16 vCPUs (AMD EPYC).", "r²SCAN DFPT permittivity and Born charges with their ground state (14 atoms, 60 k-points, further k-points of its own for the field's response): 22 s on 16 vCPUs (AMD EPYC).", "Together these used 75 vCPU-minutes."]}}